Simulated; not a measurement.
{"formula": "Ca10(O2)(PO4)6", "space_group": "P-3", "property": "Bader charges", "method": {"name": "r²SCAN, with Bader's analysis of the density", "program": "our DFT code", "known_error": "In our tests on over 100 crystals, our DFT code's and VASP's mean charges of an element differed by 0.01 e in the median, and by about 0.3 e at most, in perchlorates, where our DFT code's match a calculation with all the electrons."}, "notes": ["Sites are numbered by element in the order of the structure's list, and are given only where an element's atoms differ by 0.05 e or more.", "A Bader charge is not an oxidation state: in a salt it's usually smaller, and in an alloy it also counts how the atoms share the space.", "Our own script averages the atoms' charges, and gives any maximum of the density on a bond between two like atoms of a non-metal or metalloid to those atoms.", "The remaining notes are on the crystal's structure and ground state.", "The gap in r²SCAN is typically 20 to 30% too narrow, by our tests."], "structure": {"cell": {"a": 9.35, "c": 6.839}, "sites": [["Ca", "2d", "1/3", "2/3", 0.0133], ["Ca", "2d", "1/3", "2/3", 0.5172], ["Ca", "6g", -0.0078, 0.2396, 0.2414], ["P", "6g", 0.0283, 0.6316, 0.2538], ["O", "2c", 0, 0, 0.1105], ["O", "6g", 0.0704, 0.7596, 0.4173], ["O", "6g", 0.0982, 0.7286, 0.0622], ["O", "6g", 0.1177, 0.5323, 0.287], ["O", "6g", 0.1596, 0.4832, 0.7569]], "relaxed_in": "r²SCAN", "starting_structure": "a guess, made by putting other elements into another crystal's structure, and relaxing or resizing it with learned potentials"}, "values": {"mean_charges_e": {"Ca": 1.65, "P": 3.87, "O": -1.53}, "charges_of_unlike_sites_e": {"O1": -0.81, "O2": -1.59, "O3": -1.59, "O4": -1.59, "O5": -1.59}, "mean_basin_volumes_Å3": {"Ca": 11.9, "P": 2.7, "O": 14.7}}, "ground_state": {"method": "r²SCAN", "program": "our DFT code", "energy_above_hull_meV_per_atom": 0, "magnetic_order": "none"}, "run_times": {"this_property": ["Our DFT code, r²SCAN single point with Bader charges (42 atoms, 96 k-points): 33 s on 16 vCPUs (AMD EPYC)."]}}